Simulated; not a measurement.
{"series": "Wet etching by NH₂O⁻, with 3 further water molecules: Si–H, with SiH₃ or OSiH₃ on the centre", "what_changes": "the number of OSiH₃ groups on the centre", "about": "These values are gathered from the members' own records, and the series may have further members that aren't given here. A pair of members is compared in the methods that have both. The methods disagree on it if two put it in opposite orders, each by more than any stated margin, and it's otherwise too close to tell if one is within that margin. Signs are counted likewise. A percentage is null where the mean size is within the margin. Agreement between methods doesn't show that they're right.", "quantities": [{"quantity": "the free-energy barrier at 25 °C, in kJ/mol, as the largest rise from the separate reactants, their complex or an intermediate", "methods_and_checks": ["Each cluster is a free molecule, whose name gives the bond that breaks after a dash, or as atoms 1 and 2 of its SMILES, and one step's rate isn't a film's etch rate. The functionals' values are def2-TZVPD single points by PySCF 2.15.1, in SMD water unless another continuum is named, on B3LYP-D4's structures, which a learned potential proposed, and with B3LYP-D4's vibrations. Any CCSD(T) is Psi4 1.11's DLPNO, with MP2's correction to the basis limit and ωB97M-V's solvation. The separate reactants are the cluster alone, and the etchant with its waters, each at 1 mol/L but for water, which is pure. Every method's barrier is along the path whose top is the lowest found by ωB97M-V, though it may start from a minimum beside that path, and every method's highest free energy is on that same path, which needn't be the lowest by the other methods. These calculations missed their check against measurements. ωB97M-V's barriers are 13 kJ/mol (17%) off on average for molecules in water, and order 49 of 53 clearly different pairs rightly, but its differences are about as far off as the measured ones are large. Against films' etch rates it's 27 kJ/mol (30%) off for Si, Ge and their compounds, and 44 (54%) too low for metals' oxides. It orders only 24 of 35 clear pairs of films rightly, and wrongly makes nitride faster than silica in dilute HF, and Ge slower than Si in H₂O₂."], "members": [{"member": "Si(SiH₃)₃–H", "note": "Associative.", "ωB97M-V": 84.2, "PBE0-D3(BJ)": 85.6, "r²SCAN-D4": 76.5, "LC-ωPBE-D3(BJ)": 89.6, "CCSD(T)": 99.5, "ωB97M-V in C-PCM": 85.9}, {"member": "Si(OSiH₃)(SiH₃)₂–H", "note": "Associative.", "ωB97M-V": 72.9, "PBE0-D3(BJ)": 62.5, "r²SCAN-D4": 56.9, "LC-ωPBE-D3(BJ)": 66.8}, {"member": "Si(OSiH₃)₂(SiH₃)–H", "note": "Associative.", "ωB97M-V": 51.9, "PBE0-D3(BJ)": 47.1, "r²SCAN-D4": 40.6, "LC-ωPBE-D3(BJ)": 49.2, "ωB97M-V in C-PCM": 52.4}, {"member": "Si(OSiH₃)₃–H", "note": "Associative.", "ωB97M-V": 55.2, "PBE0-D3(BJ)": 51.2, "r²SCAN-D4": 38.5, "LC-ωPBE-D3(BJ)": 51.0, "ωB97M-V in C-PCM": 56.4}]}, {"quantity": "the path's highest free energy above the separate reactants at 25 °C, in kJ/mol", "methods_and_checks": ["Each cluster is a free molecule, whose name gives the bond that breaks after a dash, or as atoms 1 and 2 of its SMILES, and one step's rate isn't a film's etch rate. The functionals' values are def2-TZVPD single points by PySCF 2.15.1, in SMD water unless another continuum is named, on B3LYP-D4's structures, which a learned potential proposed, and with B3LYP-D4's vibrations. Any CCSD(T) is Psi4 1.11's DLPNO, with MP2's correction to the basis limit and ωB97M-V's solvation. The separate reactants are the cluster alone, and the etchant with its waters, each at 1 mol/L but for water, which is pure. Every method's barrier is along the path whose top is the lowest found by ωB97M-V, though it may start from a minimum beside that path, and every method's highest free energy is on that same path, which needn't be the lowest by the other methods. These calculations missed their check against measurements. ωB97M-V's barriers are 13 kJ/mol (17%) off on average for molecules in water, and order 49 of 53 clearly different pairs rightly, but its differences are about as far off as the measured ones are large. Against films' etch rates it's 27 kJ/mol (30%) off for Si, Ge and their compounds, and 44 (54%) too low for metals' oxides. It orders only 24 of 35 clear pairs of films rightly, and wrongly makes nitride faster than silica in dilute HF, and Ge slower than Si in H₂O₂."], "members": [{"member": "Si(SiH₃)₃–H", "ωB97M-V": 84.2, "PBE0-D3(BJ)": 85.6, "r²SCAN-D4": 76.5, "LC-ωPBE-D3(BJ)": 89.6, "CCSD(T)": 99.5, "ωB97M-V in C-PCM": 85.9}, {"member": "Si(OSiH₃)(SiH₃)₂–H", "ωB97M-V": 54.3, "PBE0-D3(BJ)": 51.8, "r²SCAN-D4": 43.3, "LC-ωPBE-D3(BJ)": 56.3}, {"member": "Si(OSiH₃)₂(SiH₃)–H", "ωB97M-V": 37.6, "PBE0-D3(BJ)": 41.0, "r²SCAN-D4": 34.3, "LC-ωPBE-D3(BJ)": 44.3}, {"member": "Si(OSiH₃)₃–H", "ωB97M-V": 48.9, "PBE0-D3(BJ)": 51.2, "r²SCAN-D4": 34.3, "LC-ωPBE-D3(BJ)": 51.0, "ωB97M-V in C-PCM": 48.8}]}]}